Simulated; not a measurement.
{"formula": "LiBr·2H2O", "space_group": "P2_1/c", "property": "effective masses", "method": {"name": "r²SCAN+rVV10 without spin–orbit coupling or phonons, as the bare bands' conductivity masses, averaged over each edge's carriers at 300 K", "program": "The DFT code and BoltzTraP2 26.3.1", "known_error": "We have no test on bands as narrow as its holes', whose masses depend strongly on the functional, and whose real carriers often hop as small polarons, while in our tests the electrons' masses of 12 semiconductors were 8% off HSE06's."}, "notes": ["The layers lie in the bc plane.", "A carrier's mass is the harmonic mean over directions.", "The distance to the next band is the least at one k-point, among the states within 0.1 eV of the edge.", "The remaining notes are on the crystal's structure and ground state.", "The gap in r²SCAN+rVV10 is typically 20 to 30% too narrow, by our tests."], "structure": {"cell": {"a": 6.265, "b": 9.386, "c": 6.212, "beta": 110.89}, "sites": [["Li", "4e", 0.0018, 0.1604, 0.0399], ["O", "4e", 0.1816, 0.2034, 0.8116], ["O", "4e", 0.1937, 0.5135, 0.6919], ["H", "4e", 0.2112, 0.1072, 0.7663], ["H", "4e", 0.2168, 0.5426, 0.8502], ["H", "4e", 0.3337, 0.2421, 0.8878], ["H", "4e", 0.3482, 0.0043, 0.1949], ["Br", "4e", 0.3017, 0.621, 0.2134]], "relaxed_in": "r²SCAN+rVV10", "starting_structure": "a guess, made by putting other elements into another crystal's structure, and relaxing or resizing it with learned potentials"}, "values": {"electron_mass_mₑ": 0.44, "electron_masses_by_direction_mₑ": {"along b": 0.42, "at 11° from [101]": 0.43, "at 10° from [10−1]": 0.47}, "electron_mass_within_layers_mₑ": 0.44, "electron_density_of_states_mass_mₑ": 0.44, "effective_density_of_conduction_states_at_300_K_per_cm3": 7.2e+18, "conduction_bottom_at": "Γ", "distance_to_the_next_conduction_band_eV": 1.83, "hole_mass_mₑ": 3.1, "hole_masses_by_direction_mₑ": {"at 5° from c": 1.3, "along b": 6.8, "at 5° from the normal to the bc plane": 27}, "hole_mass_within_layers_mₑ": 2.2, "hole_density_of_states_mass_mₑ": 4.3, "effective_density_of_valence_states_at_300_K_per_cm3": 2.3e+20, "valence_top_at": "Γ", "distance_to_the_next_valence_band_eV": 0.0}, "ground_state": {"method": "r²SCAN+rVV10", "program": "dft", "energy_above_hull_meV_per_atom": 0, "magnetic_order": "none"}, "run_times": {"this_property": ["r²SCAN+rVV10 single point with band energies, 6 runs (32 atoms, 32 k-points): from 9 s (bands at 46 k-points) to 16 s (bands at 320 k-points) on 16 vCPUs (AMD EPYC), summing to 72 s.", "BoltzTraP2, band interpolation and Boltzmann transport (32 atoms, 7 bands, 591 irreducible k-points): 17 s on 4 vCPUs (Intel Xeon).", "Together these used 20 vCPU-minutes."]}}